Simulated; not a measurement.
{"series": "Pairs of Ga on a site of Al with a defect on a site of Al in α-Al2O3, at the charge +1", "what_changes": "the partner", "about": "These values are gathered from the members' own records, and the series may have further members that aren't given here. A pair of members is compared in the methods that have both. The methods disagree on it if two put it in opposite orders, each by more than any stated margin, and it's otherwise too close to tell if one is within that margin. Signs are counted likewise. A percentage is null where the mean size is within the margin. Agreement between methods doesn't show that they're right.", "quantities": [{"quantity": "the relaxation volume with the Fermi level tied to the conduction band's edge, in Å³", "methods_and_checks": ["Plane-wave PAW DFT, from supercells' stresses, with each method on its own lattice. Against measurements, and as a share of their mean size, HSE06 missed the volumes of 12 dopants in Si, Ge, GaAs and diamond by 20% on average, the pressure shifts of 16 levels in Si, Ge, GaAs and InP by 19%, and the traceless dipoles of 6 defects in Si and diamond by 26%, with every clear sign right. Most of those levels' shifts are largely the band's own. No other host was checked, and so no oxide or nitride."], "members": [{"member": "C on a site of Al", "HSE06": 13.3, "DD-r²SCAN": 12.6, "r²SCAN": 13.0}, {"member": "Hf on a site of Al", "HSE06": 21.5, "DD-r²SCAN": 21.0, "r²SCAN": 21.2}, {"member": "La on a site of Al", "HSE06": 29.6, "DD-r²SCAN": 29.6, "r²SCAN": 28.9}, {"member": "Si on a site of Al", "HSE06": 8.6, "DD-r²SCAN": 8.2, "r²SCAN": 8.4}, {"member": "Y on a site of Al", "HSE06": 25.2, "DD-r²SCAN": 24.9, "r²SCAN": 24.8}, {"member": "Zr on a site of Al", "HSE06": 21.6, "DD-r²SCAN": 21.2, "r²SCAN": 21.5}], "agreement": {"margin": 0.7, "all methods": {"on_each_member's_sign": {"agree": 6, "disagree": 0}, "on_each_pair's_order": {"agree": 14, "disagree": 0, "too_close_to_tell": 1}}, "DD-r²SCAN against HSE06": {"on_each_member's_sign": {"agree": 6, "disagree": 0}, "on_each_pair's_order": {"agree": 14, "disagree": 0, "too_close_to_tell": 1}, "mean_difference": -0.383, "mean_absolute_difference_as_percent_of_the_mean_size": 1.9, "mean_absolute_difference_in_changes_between_members_as_percent_of_their_mean_size": 2.9}, "r²SCAN against HSE06": {"on_each_member's_sign": {"agree": 6, "disagree": 0}, "on_each_pair's_order": {"agree": 14, "disagree": 0, "too_close_to_tell": 1}, "mean_difference": -0.333, "mean_absolute_difference_as_percent_of_the_mean_size": 1.7, "mean_absolute_difference_in_changes_between_members_as_percent_of_their_mean_size": 2.6}}}]}